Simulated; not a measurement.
{"series": "Selective deposition: HfCl₄ [hafnium tetrachloride] on a layer of each inhibitor on a disordered RuO₂ layer on Ru(0001), with 3.8 OH per nm² (a model of ruthenium's native oxide)", "what_changes": "the inhibitor", "about": "These values are gathered from the members' own records, and the series may have further members that aren't given here. A pair of members is compared in the methods that have both. The methods disagree on it if two put it in opposite orders, each by more than any stated margin, and it's otherwise too close to tell if one is within that margin. Signs are counted likewise. A percentage is null where the mean size is within the margin. Agreement between methods doesn't show that they're right.", "quantities": [{"quantity": "the whole precursor's adsorption energy on the full layer, in eV", "methods_and_checks": ["Plane-wave PAW DFT on slabs in the DFT code. Learned potentials proposed the structures, r²SCAN+rVV10 converged them, and any other method is a single point on those. Energies have no zero-point terms. Each member has the fastest of its searched reactions, by transition-state theory at 250 °C and 10 Pa, so the sort can change along the series. A product can fall back until its by-product leaves, or until a further step uses it up, which is assumed to take a second. An H atom that splits off an arriving molecule on a metal is assumed not to return. The layer is one packing in a small periodic cell, on an ideal slab, and a missing molecule repeats in every cell. A real layer has a range of gaps, and boundaries and dirt, and can spread aside to make room. A co-reactant can also change it, as by hydrolysing a silane's remaining ligands. So these numbers don't say whether a real film grows. No barrier in a layer has been checked against a measurement. Forty cases on layers were searched again, from another seed and with twice the effort. In r²SCAN+rVV10, 76 bound states moved by 0.06 eV on average (5% of the binding), and three were lower by 0.2 to 0.9 eV. 126 reactions' tops moved by 0.15 eV (13% of their mean distance from the gas's level): 12 were lower by 0.2 to 1.3 eV, and 14 higher by 0.2 to 1.0. So the fastest rate at 250 °C moved over a hundredfold on 17 of 75 faces. Both searches share their potentials and their rules for sites, and can miss the same path. These are calculated steps on ideal slabs, and no forecast of whether or where a film grows, even where the methods agree. A rule that we built on such steps called 22 of 50 published cases of selective deposition rightly (44%), where always saying “no selectivity” gets 25."], "members": [{"member": "AcOH [acetic acid]", "r²SCAN+rVV10": -2.11, "rev-vdW-DF2": -1.6, "optB88-vdW": -1.88}, {"member": "EtOH [ethanol]", "r²SCAN+rVV10": -2.13, "rev-vdW-DF2": -1.39, "optB88-vdW": -1.7}, {"member": "Hacac [acetylacetone (enol)]", "r²SCAN+rVV10": -1.91, "rev-vdW-DF2": -1.44, "optB88-vdW": -1.75}, {"member": "SiMe₂(NMe₂)₂ [bis(dimethylamino)dimethylsilane]", "r²SCAN+rVV10": -0.73, "rev-vdW-DF2": -0.5, "optB88-vdW": -0.68}, {"member": "SiMe₃(NMe₂) [(dimethylamino)trimethylsilane]", "r²SCAN+rVV10": -0.45, "rev-vdW-DF2": -0.35, "optB88-vdW": -0.54}, {"member": "aniline", "r²SCAN+rVV10": -0.53, "rev-vdW-DF2": -0.36, "optB88-vdW": -0.57}, {"member": "hexyne [3-hexyne]", "r²SCAN+rVV10": -2.81, "rev-vdW-DF2": -2.13, "optB88-vdW": -2.39}, {"member": "pyridine", "r²SCAN+rVV10": -2.95, "rev-vdW-DF2": -2.5, "optB88-vdW": -2.78}]}, {"quantity": "the energy of the fastest reaction's top on the full layer, from the reactants, in eV", "methods_and_checks": ["Plane-wave PAW DFT on slabs in the DFT code. Learned potentials proposed the structures, r²SCAN+rVV10 converged them, and any other method is a single point on those. Energies have no zero-point terms. Each member has the fastest of its searched reactions, by transition-state theory at 250 °C and 10 Pa, so the sort can change along the series. A product can fall back until its by-product leaves, or until a further step uses it up, which is assumed to take a second. An H atom that splits off an arriving molecule on a metal is assumed not to return. The layer is one packing in a small periodic cell, on an ideal slab, and a missing molecule repeats in every cell. A real layer has a range of gaps, and boundaries and dirt, and can spread aside to make room. A co-reactant can also change it, as by hydrolysing a silane's remaining ligands. So these numbers don't say whether a real film grows. No barrier in a layer has been checked against a measurement. Forty cases on layers were searched again, from another seed and with twice the effort. In r²SCAN+rVV10, 76 bound states moved by 0.06 eV on average (5% of the binding), and three were lower by 0.2 to 0.9 eV. 126 reactions' tops moved by 0.15 eV (13% of their mean distance from the gas's level): 12 were lower by 0.2 to 1.3 eV, and 14 higher by 0.2 to 1.0. So the fastest rate at 250 °C moved over a hundredfold on 17 of 75 faces. Both searches share their potentials and their rules for sites, and can miss the same path. These are calculated steps on ideal slabs, and no forecast of whether or where a film grows, even where the methods agree. A rule that we built on such steps called 22 of 50 published cases of selective deposition rightly (44%), where always saying “no selectivity” gets 25."], "members": [{"member": "AcOH [acetic acid]", "note": "HfCl₄ → its products* (Hf–Cl parted). It's taken to have no barrier, which DFT didn't test."}, {"member": "EtOH [ethanol]", "note": "[C₂H₅O]* + HfCl₄ → Cl* + [C₂H₅O]HfCl₃, where the inhibitor's group is in square brackets. Its top is a constrained structure, and no saddle. Somewhere on its path other bonds changed too, or an inhibitor was pushed up. Its products apart lie higher still.", "r²SCAN+rVV10": -0.59, "rev-vdW-DF2": -0.02, "optB88-vdW": -0.29}, {"member": "Hacac [acetylacetone (enol)]", "note": "O–H* + HfCl₄ → O–HfCl₃* + HCl. Its top is a constrained structure, and no saddle. The path was still rising at its top, so the true one may be higher, unless that rise was only the springs' strain.", "r²SCAN+rVV10": -1.19, "rev-vdW-DF2": -0.8, "optB88-vdW": -1.1}, {"member": "SiMe₂(NMe₂)₂ [bis(dimethylamino)dimethylsilane]", "note": "HfCl₄ → HfCl₃* + Cl*. It's taken to have no barrier, which DFT didn't test."}, {"member": "SiMe₃(NMe₂) [(dimethylamino)trimethylsilane]", "note": "O–H* + HfCl₄ → O–HfCl₃* + HCl, where the product has changes beyond this equation (1 more Cl parted from the Hf). Its top is a constrained structure, and no saddle. Somewhere on its path inhibitors have moved across the face, with no barrier calculated for that. Somewhere on its path other bonds changed too, or an inhibitor was pushed up.", "r²SCAN+rVV10": 0.17, "rev-vdW-DF2": 0.54, "optB88-vdW": 0.35}, {"member": "aniline", "note": "[C₆H₆N]* + HfCl₄ → Cl* + [C₆H₆N]HfCl₃, where the inhibitor's group is in square brackets. Its top is a constrained structure, and no saddle. Somewhere on its path other bonds changed too, or an inhibitor was pushed up. Its products apart lie higher still.", "r²SCAN+rVV10": 0.29, "rev-vdW-DF2": 0.6, "optB88-vdW": 0.36}, {"member": "hexyne [3-hexyne]", "note": "HfCl₄ → HfCl₃* + Cl*.", "r²SCAN+rVV10": -2.25, "rev-vdW-DF2": -1.82, "optB88-vdW": -2.09}, {"member": "pyridine", "note": "HfCl₄ → HfCl₃* + Cl*. It's taken to have no barrier, which DFT didn't test."}]}, {"quantity": "the whole precursor's adsorption energy on the layer with one molecule missing, in eV", "methods_and_checks": ["Plane-wave PAW DFT on slabs in the DFT code. Learned potentials proposed the structures, r²SCAN+rVV10 converged them, and any other method is a single point on those. Energies have no zero-point terms. Each member has the fastest of its searched reactions, by transition-state theory at 250 °C and 10 Pa, so the sort can change along the series. A product can fall back until its by-product leaves, or until a further step uses it up, which is assumed to take a second. An H atom that splits off an arriving molecule on a metal is assumed not to return. The layer is one packing in a small periodic cell, on an ideal slab, and a missing molecule repeats in every cell. A real layer has a range of gaps, and boundaries and dirt, and can spread aside to make room. A co-reactant can also change it, as by hydrolysing a silane's remaining ligands. So these numbers don't say whether a real film grows. No barrier in a layer has been checked against a measurement. Forty cases on layers were searched again, from another seed and with twice the effort. In r²SCAN+rVV10, 76 bound states moved by 0.06 eV on average (5% of the binding), and three were lower by 0.2 to 0.9 eV. 126 reactions' tops moved by 0.15 eV (13% of their mean distance from the gas's level): 12 were lower by 0.2 to 1.3 eV, and 14 higher by 0.2 to 1.0. So the fastest rate at 250 °C moved over a hundredfold on 17 of 75 faces. Both searches share their potentials and their rules for sites, and can miss the same path. These are calculated steps on ideal slabs, and no forecast of whether or where a film grows, even where the methods agree. A rule that we built on such steps called 22 of 50 published cases of selective deposition rightly (44%), where always saying “no selectivity” gets 25."], "members": [{"member": "AcOH [acetic acid]", "note": "The full layer's own pose binds less well without the missing molecule.", "r²SCAN+rVV10": -1.86, "rev-vdW-DF2": -1.44, "optB88-vdW": -1.7}, {"member": "EtOH [ethanol]", "r²SCAN+rVV10": -2.41, "rev-vdW-DF2": -1.83, "optB88-vdW": -2.1}, {"member": "Hacac [acetylacetone (enol)]", "r²SCAN+rVV10": -2.19, "rev-vdW-DF2": -1.67, "optB88-vdW": -1.95}, {"member": "SiMe₂(NMe₂)₂ [bis(dimethylamino)dimethylsilane]", "r²SCAN+rVV10": -2.09, "rev-vdW-DF2": -1.74, "optB88-vdW": -1.97}, {"member": "SiMe₃(NMe₂) [(dimethylamino)trimethylsilane]", "r²SCAN+rVV10": -2.49, "rev-vdW-DF2": -2.12, "optB88-vdW": -2.38}, {"member": "aniline", "r²SCAN+rVV10": -1.59, "rev-vdW-DF2": -1.19, "optB88-vdW": -1.53}, {"member": "pyridine", "note": "The full layer's own pose binds less well without the missing molecule.", "r²SCAN+rVV10": -2.73, "rev-vdW-DF2": -2.31, "optB88-vdW": -2.56}]}, {"quantity": "the energy of the fastest reaction's top on the layer with one molecule missing, from the reactants, in eV", "methods_and_checks": ["Plane-wave PAW DFT on slabs in the DFT code. Learned potentials proposed the structures, r²SCAN+rVV10 converged them, and any other method is a single point on those. Energies have no zero-point terms. Each member has the fastest of its searched reactions, by transition-state theory at 250 °C and 10 Pa, so the sort can change along the series. A product can fall back until its by-product leaves, or until a further step uses it up, which is assumed to take a second. An H atom that splits off an arriving molecule on a metal is assumed not to return. The layer is one packing in a small periodic cell, on an ideal slab, and a missing molecule repeats in every cell. A real layer has a range of gaps, and boundaries and dirt, and can spread aside to make room. A co-reactant can also change it, as by hydrolysing a silane's remaining ligands. So these numbers don't say whether a real film grows. No barrier in a layer has been checked against a measurement. Forty cases on layers were searched again, from another seed and with twice the effort. In r²SCAN+rVV10, 76 bound states moved by 0.06 eV on average (5% of the binding), and three were lower by 0.2 to 0.9 eV. 126 reactions' tops moved by 0.15 eV (13% of their mean distance from the gas's level): 12 were lower by 0.2 to 1.3 eV, and 14 higher by 0.2 to 1.0. So the fastest rate at 250 °C moved over a hundredfold on 17 of 75 faces. Both searches share their potentials and their rules for sites, and can miss the same path. These are calculated steps on ideal slabs, and no forecast of whether or where a film grows, even where the methods agree. A rule that we built on such steps called 22 of 50 published cases of selective deposition rightly (44%), where always saying “no selectivity” gets 25."], "members": [{"member": "AcOH [acetic acid]", "note": "O–H* + HfCl₄ → O–HfCl₃* + HCl. Its top is a constrained structure, and no saddle. The path was still rising at its top, so the true one may be higher, unless that rise was only the springs' strain. Somewhere on its path other bonds changed too, or an inhibitor was pushed up.", "r²SCAN+rVV10": -1.14, "rev-vdW-DF2": -0.94, "optB88-vdW": -1.17}, {"member": "EtOH [ethanol]", "note": "HfCl₄ → HfCl₃* + Cl*. Its top is a constrained structure, and no saddle. Somewhere on its path other bonds changed too, or an inhibitor was pushed up.", "r²SCAN+rVV10": -2.06, "rev-vdW-DF2": -1.4, "optB88-vdW": -1.68}, {"member": "Hacac [acetylacetone (enol)]", "note": "O–H* + HfCl₄ → O–HfCl₃* + HCl.", "r²SCAN+rVV10": -1.9, "rev-vdW-DF2": -1.53, "optB88-vdW": -1.81}, {"member": "SiMe₂(NMe₂)₂ [bis(dimethylamino)dimethylsilane]", "note": "HfCl₄ → HfCl₃* + Cl*. Somewhere on its path other bonds changed too, or an inhibitor was pushed up.", "r²SCAN+rVV10": -2.08, "rev-vdW-DF2": -1.7, "optB88-vdW": -1.95}, {"member": "SiMe₃(NMe₂) [(dimethylamino)trimethylsilane]", "note": "HfCl₄ → its products* (Hf–Cl parted). It's taken to have no barrier, which DFT didn't test."}, {"member": "aniline", "note": "HfCl₄ → HfCl₃* + Cl*. It's taken to have no barrier, which DFT didn't test. Somewhere on its path other bonds changed too, or an inhibitor was pushed up."}, {"member": "pyridine", "note": "No further reaction was searched, since in the learned potential the precursor reacts freely with the face itself. The products of scission of its Hf–Cl bond didn't keep their bonds as DFT relaxed them."}]}]}